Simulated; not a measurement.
{"material": "Pm-3n V₃Sn(111) on Fm-3m CeO₂(111)", "family": "metals on semiconductors and insulators", "design": {"substrate": "CeO2", "film": "V3Sn", "fit": 1}, "method": "One abrupt interface between two stoichiometric slabs in vacuum, at 0 K, with the film strained to the substrate. Indices are on the axes of each space group's standard setting. Each crystal was relaxed beforehand in r²SCAN+rVV10 in VASP. The learned potential PET-MAD ranked its faces and endings, and with D3 chose the arrangement, and but for magnetic metals and some other magnets set the film's thinning and inner displacements and each slab's far face, which DFT holds as they are. r²SCAN+rVV10 in our DFT code (PAW, 480 eV, dipole correction) relaxed up to 6 Å on each side of the interface, and the same atoms of each slab alone, for up to three pairs of endings. The values are those of the pair with the highest work of separation less the cost of its two cuts, which is the potential's less what the bare slabs gain in DFT. Band edges are those of the unstrained bulk crystals in HSE06, plus any spin–orbit shift from r²SCAN in VASP, lined up by the atoms' potentials in each slab's middle, and followed to the interface along any field there.", "check_against_measurements": {"summary": "The barriers were compared with published measurements on 249 pairs, whatever face was measured and with a pair's two barriers related by its measured gap, and were 0.45 eV off for electrons and 0.53 for holes (root mean square), with the largest misses on wide gaps. Their differences between two substrates under one metal beat predicting none, though for electrons only narrowly without the gaps of over 5 eV, but those between two metals on one substrate didn't: they were 0.44 eV off against 0.38, though 70% of those measured at 0.2 eV or more had the right sign. The works were compared with those of 62 pairs, mostly from liquid drops on ceramics or glass and then raised by 28% (the median by which the solid metals' calculated surface energies exceed their liquids' measured surface tensions), and were 0.76 J/m² too high on average, most of all on nitrides, SiC and diamond, and their differences were worse than predicting none (1.04 against 0.54 J/m²). The dipole is unchecked. Where two metals' barriers were calculated to differ by 0.65 eV or more, the measured difference was typically a third of that, so a ranking of metals is the calculation's, and may not hold in real contacts. The 25 electron barriers that were calculated at 0.6 eV or less, with 1.5 eV or more for holes, were 0.5 eV too low on average. About a fifth of the library was added after this comparison: most of its magnets, ordered alloys and semimetals, every crystal of over 24 atoms, and those with Pr, Nd or a noble gas. Eleven electron barriers with those metals, seven of them Cr's, were then 0.77 eV off, or 0.43 without Cr on BN, which was 2.2 eV too low. Three more were stopped unfinished.", "properties": {"electron barrier": {"bar": "missed, with an error in a change of substrate of 0.63 eV, against a bar of 0.40 and 1.31 for predicting no change", "least_change_taken_as_resolved": "0.65 eV"}, "hole barrier": {"bar": "missed, with an error in a change of substrate of 0.80 eV, against a bar of 0.40 and 1.71 for predicting no change", "least_change_taken_as_resolved": "0.8 eV"}}, "failed": {"a barrier's change between two metals on one substrate": "an error of 0.44 eV, against a bar of 0.40 and 0.38 for predicting no change", "work of separation": "an error in a change of 1.04 J/m², against a bar of 0.45 and 0.54 for predicting no change"}}, "known_limit": "Against measurements of liquid metals on crystals with a gap, this method's works of separation did worse than predicting no change. They are those of ideal, clean faces, and can be many times the measured ones, above all on diamond, SiC and nitrides.", "warnings": ["Nothing tests how far the two crystals would react in time, or whether this interface could be grown. Other faces, endings or oxygen contents can give very different values."], "caution": "Some of these results are doubtful; see the notes after them.", "substrate": {"formula": "CeO2", "space_group": "Fm-3m", "lattice_lengths_A": [5.422, 5.422, 5.422], "face": "(111)", "cells_in_the_ending": 1, "outer_planes_before_relaxing": "O, Ce at 0.8 Å, O at 1.6 Å", "on_the_relaxed_bare_face": "each element's outermost atom lies at a depth of 0.0 Å for O and 0.8 Å for Ce", "hse06_gap_eV": 3.48, "r2scan_rvv10_gap_without_spin_orbit_coupling_eV": 2.23, "spin_orbit_coupling_included": true, "bare_ionisation_energy_eV": 7.22, "bare_electron_affinity_eV": 3.74}, "film": {"formula": "V3Sn", "space_group": "Pm-3n", "lattice_lengths_A": [4.928, 4.928, 4.928], "face": "(111)", "cells_in_the_ending": 1, "outer_planes_before_relaxing": "V₃, Sn at 0.7 Å, V₃ at 1.4 Å, Sn at 2.1 Å", "on_the_relaxed_bare_face": "each element's outermost atom lies at a depth of 0.0 Å for V and 0.3 Å for Sn", "note": "The lattice lengths are the unstrained crystal's, and the bare levels the strained film's.", "bare_work_function_eV": 3.96}, "fit": "1 cell of V₃Sn(111) on 3 of CeO₂(111), with [10-1] along [1-21], in 38.2 Å² and 90 atoms; the film is strained by −4.7% and −4.7% in the plane and +6.7% along its normal", "values": {"electron_barrier_eV": 0.74, "hole_barrier_eV": 2.74, "work_of_separation_J_per_m2": 3.38, "shortest_distance_across_A": 1.81, "interface_dipole_eV": -0.52}, "standard_errors": {"electron_barrier_eV": 0.2, "hole_barrier_eV": 0.2, "interface_dipole_eV": 0.2}, "definitions": {"electron_barrier_eV": "The substrate's conduction edge less the Fermi level.", "hole_barrier_eV": "The Fermi level less the substrate's valence edge.", "work_of_separation_J_per_m2": "The energy to part the interface into two relaxed slabs, with the film still strained.", "shortest_distance_across_A": "The shortest distance between an atom of the substrate and one of the film.", "interface_dipole_eV": "How far joining raises the film's levels against the substrate's, from where a common vacuum level puts them.", "standard_errors": "Rough allowances for tied endings, a field in a slab, charge in r²SCAN's bands or a semimetal's gap on the k-mesh. They aren't statistical, and leave out the method's own error."}, "search": ["the learned potential PET-MAD, with D3's dispersion, relaxed 32 placings of 2 pairs of endings, and has a work of separation of 3.74 J/m² for this one", "CeO₂ ends, before relaxing and in one cell of its face, in O, Ce at 0.8 Å, O at 1.6 Å", "V₃Sn ends, before relaxing and in one cell of its face, in V₃, Sn at 0.7 Å, V₃ at 1.4 Å, Sn at 2.1 Å"], "other_endings": ["in the same DFT with V₃Sn ending in Sn, V₃ at 0.7 Å, Sn at 1.4 Å, V₃ at 2.1 Å, which ranks 0.90 J/m² behind: electron barrier 0.74 eV, hole barrier 2.74 eV, dipole +0.10 eV and work of separation 2.54 J/m², with a bare work function of 4.59 eV for V₃Sn and V–O nearest across (its joined cell's furthest atom, of O, moved 0.49 Å; less sure, for charge in r²SCAN's own bands)"], "bonding": "shortest distance across 1.81 Å (V–O, the film's atom first); contacts within 1.17 times their covalent radii and 0.7 Å of both atoms' shortest: V–O 7.9 per nm² at 1.81 Å", "structure": {"cell_A": [[0.0, 6.641, 0.0], [-5.751, -3.32, 0.0], [0.0, 0.0, 46.08]], "symbols": "O Ce O O Ce O O Ce O O Ce O O Ce O O Ce O O Ce O O Ce O O Ce O O Ce O O Ce O O Ce O O Ce O O Ce O O Ce O O Ce O O Ce O O Ce O Sn V V V Sn V V V Sn V V V Sn V V V Sn V V V Sn V V V Sn V V V Sn V V V Sn V V V", "substrate_atoms": 54, "positions_from_the_learned_potential_A": [[-3.83, 0.0, 7.06], [-1.92, 1.11, 7.82], [-3.83, 2.21, 8.62], [-1.92, 1.11, 10.14], [-3.84, 2.22, 10.93], [-3.83, -0.0, 11.71], [-3.83, 2.21, 13.27], [-3.83, 0.0, 14.05], [-1.92, 1.11, 14.84], [-3.83, 0.0, 16.4], [-1.92, 1.11, 17.18], [-3.83, 2.21, 17.97], [-1.92, 1.11, 19.57], [-3.83, 2.21, 20.29], [-3.83, -0.02, 21.16], [-3.83, 2.21, 22.7], [-3.84, -0.02, 23.4], [-1.99, 1.21, 24.46], [-5.75, 3.32, 7.06], [-3.83, 4.43, 7.82], [-5.75, -1.11, 8.62], [-3.83, -2.21, 10.14], [-0.0, 2.22, 10.93], [-5.75, 3.32, 11.71], [0.0, 2.21, 13.27], [-0.0, 0.0, 14.05], [-3.83, 4.43, 14.84], [-0.0, 0.0, 16.4], [-3.83, -2.21, 17.18], [0.0, 2.21, 17.97], [-3.84, 4.42, 19.57], [-0.0, 2.21, 20.28], [-0.02, 0.0, 21.17], [-0.0, 2.21, 22.76], [-0.01, 0.01, 23.4], [-3.89, 4.32, 24.46], [-1.91, 3.32, 7.06], [-5.75, 1.11, 7.82], [-1.92, 5.54, 8.62], [-5.75, 1.11, 10.14], [-1.92, -1.1, 10.93], [-1.92, 3.32, 11.71], [-1.92, 5.53, 13.27], [-1.92, 3.32, 14.05], [-5.75, 1.11, 14.84], [-1.92, 3.32, 16.4], [0.0, 4.43, 17.18], [-1.92, 5.53, 17.97], [-5.74, 1.11, 19.57], [-1.92, -1.11, 20.28], [-1.9, 3.33, 21.16], [-1.92, 5.53, 22.79], [-1.91, 3.33, 23.4], [-5.63, 1.12, 24.46], [-5.74, -1.11, 39.02], [-3.2, 4.76, 38.02], [-1.93, 0.39, 38.02], [-0.6, 4.79, 38.01], [-3.83, 2.21, 37.5], [-4.34, -0.38, 36.67], [-0.06, 0.62, 36.68], [-1.34, 3.06, 36.67], [-1.91, 5.53, 35.78], [-5.15, 1.42, 35.16], [-3.85, 3.75, 35.16], [-2.49, 1.45, 35.16], [-5.75, -1.11, 34.41], [-0.54, 6.32, 33.6], [-1.92, 3.95, 33.6], [-3.28, -0.32, 33.6], [-3.83, 2.21, 32.89], [-1.34, 1.43, 32.13], [-5.75, 0.44, 32.13], [-4.4, -1.89, 32.13], [-1.91, 5.53, 31.37], [-2.47, 2.99, 30.64], [-3.83, 0.64, 30.63], [-5.19, 2.99, 30.64], [-5.75, -1.11, 29.86], [-3.26, -1.87, 29.12], [-1.9, 0.44, 29.11], [-0.58, 4.74, 29.11], [-3.83, 2.21, 28.4], [-4.4, -0.32, 27.59], [-5.74, -2.67, 27.59], [-1.35, 2.98, 27.59], [-1.91, 5.53, 26.79], [-5.18, 1.47, 26.16], [-3.8, 3.75, 26.16], [-2.51, 1.41, 26.16]], "relaxed_positions_A": [[-3.83, 0.0, 7.06], [-1.92, 1.11, 7.82], [-3.83, 2.21, 8.62], [-1.92, 1.11, 10.14], [-3.84, 2.22, 10.93], [-3.83, -0.0, 11.71], [-3.83, 2.21, 13.27], [-3.83, 0.0, 14.05], [-1.92, 1.11, 14.84], [-3.83, 0.0, 16.4], [-1.92, 1.11, 17.18], [-3.83, 2.21, 17.97], [-1.92, 1.11, 19.56], [-3.83, 2.21, 20.3], [-3.82, -0.02, 21.16], [-3.83, 2.21, 22.69], [-3.83, -0.02, 23.41], [-1.97, 1.21, 24.45], [-5.75, 3.32, 7.06], [-3.83, 4.43, 7.82], [-5.75, -1.11, 8.62], [-3.83, -2.21, 10.14], [-0.0, 2.22, 10.93], [-5.75, 3.32, 11.71], [0.0, 2.21, 13.27], [0.0, 0.0, 14.05], [-3.83, 4.43, 14.84], [0.0, 0.0, 16.4], [-3.83, -2.21, 17.18], [0.0, 2.21, 17.97], [-3.83, 4.42, 19.56], [0.0, 2.21, 20.29], [-0.02, 0.0, 21.16], [0.0, 2.21, 22.75], [-0.01, 0.01, 23.41], [-3.89, 4.33, 24.45], [-1.91, 3.32, 7.06], [-5.75, 1.11, 7.82], [-1.92, 5.54, 8.62], [-5.75, 1.11, 10.14], [-1.92, -1.1, 10.93], [-1.92, 3.32, 11.71], [-1.92, 5.53, 13.27], [-1.92, 3.32, 14.05], [-5.75, 1.11, 14.84], [-1.92, 3.32, 16.4], [0.0, 4.43, 17.18], [-1.92, 5.53, 17.97], [-5.74, 1.11, 19.56], [-1.92, -1.11, 20.29], [-1.9, 3.34, 21.16], [-1.91, 5.53, 22.8], [-1.9, 3.32, 23.41], [-5.63, 1.1, 24.45], [-5.74, -1.1, 39.08], [-3.2, 4.76, 38.08], [-1.92, 0.39, 38.08], [-0.6, 4.8, 38.08], [-3.83, 2.21, 37.56], [-4.33, -0.37, 36.74], [-0.06, 0.63, 36.74], [-1.34, 3.06, 36.74], [-1.91, 5.53, 35.84], [-5.15, 1.43, 35.22], [-3.84, 3.75, 35.22], [-2.49, 1.45, 35.22], [-5.75, -1.11, 34.47], [-0.54, 6.32, 33.66], [-1.92, 3.95, 33.66], [-3.28, -0.32, 33.66], [-3.83, 2.21, 32.95], [-1.34, 1.43, 32.19], [-5.75, 0.45, 32.19], [-4.4, -1.89, 32.19], [-1.91, 5.53, 31.42], [-2.47, 2.99, 30.68], [-3.83, 0.65, 30.68], [-5.19, 3.0, 30.68], [-5.75, -1.11, 29.94], [-3.26, -1.89, 29.16], [-1.92, 0.46, 29.16], [-0.56, 4.75, 29.16], [-3.83, 2.21, 28.44], [-4.42, -0.32, 27.68], [-5.73, -2.65, 27.68], [-1.34, 2.97, 27.68], [-1.91, 5.53, 26.87], [-5.19, 1.48, 26.16], [-3.79, 3.75, 26.16], [-2.52, 1.41, 26.16]], "largest_force_eV_per_A": 0.036}, "notes_on_the_results": {"warnings": ["The Fermi level has reached r²SCAN's own conduction band, whose carriers hold it back, so the barriers are less sure. The edges are read just behind the relaxed atoms."]}, "run_times": ["structure search with the learned potential PET-MAD and D3 (90 atoms): 168 s on 16 vCPUs (Intel Xeon).", "r²SCAN+rVV10 potentials and edges of a bulk crystal in our DFT code (3 atoms): 14 s on 16 vCPUs (AMD EPYC).", "HSE06 band edges of a bulk crystal in our DFT code (3 atoms): 74 s on 16 vCPUs (AMD EPYC).", "r²SCAN+rVV10 relaxation of a slab in our DFT code, 3 runs (54 to 90 atoms): 444 to 9,562 s each on 16 vCPUs (AMD EPYC, Intel Xeon).", "r²SCAN+rVV10 single point of a slab in our DFT code, 3 runs (54 to 90 atoms): 292 to 4,163 s each on 16 vCPUs (AMD EPYC).", "r²SCAN+rVV10 relaxation of a slab in our DFT code, 2 runs (36 atoms): 96 to 116 s each on 16 vCPUs (AMD EPYC).", "r²SCAN+rVV10 single point of a slab in our DFT code, 2 runs (36 atoms): 60 to 70 s each on 16 vCPUs (AMD EPYC, Intel Xeon)."]}